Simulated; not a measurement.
{"formula": "Mg6Pd16Si7", "space_group": "Fm-3m", "property": "Bader charges", "method": {"name": "r²SCAN, with Bader's analysis of the density", "program": "our DFT code", "known_error": "In our tests on over 100 crystals, our DFT code's and VASP's mean charges of an element differed by 0.01 e in the median, and by about 0.3 e at most, in perchlorates, where our DFT code's match a calculation with all the electrons."}, "notes": ["Sites are numbered by element in the order of the structure's list, and are given only where an element's atoms differ by 0.05 e or more.", "A Bader charge is not an oxidation state: in a salt it's usually smaller, and in an alloy it also counts how the atoms share the space.", "Our own script averages the atoms' charges, and gives any maximum of the density on a bond between two like atoms of a non-metal or metalloid to those atoms.", "Electrons between the atoms, as in an electride, count as an atom's unless the density has a maximum there."], "values": {"mean_charges_e": {"Mg": 1.62, "Pd": -0.84, "Si": 0.53}, "charges_of_unlike_sites_e": {"Pd1": -0.62, "Pd2": -1.05, "Si1": 0.95, "Si2": 0.46}, "mean_basin_volumes_Å3": {"Mg": 6.1, "Pd": 19.5, "Si": 12.4}}, "structure": {"cell": {"a": 12.034}, "sites": [["Mg", "24e", 0.2925, 0, 0], ["Pd", "32f", 0.1166, 0.1166, 0.1166], ["Pd", "32f", 0.3401, 0.3401, 0.3401], ["Si", "4a", 0, 0, 0], ["Si", "24d", 0, 0.25, 0.25]], "relaxed_in": "r²SCAN", "starting_structure": "a guess, made by putting other elements into another crystal's structure, and relaxing or resizing it with learned potentials"}, "ground_state": {"method": "r²SCAN", "program": "our DFT code", "energy_above_hull_meV_per_atom": 0, "magnetic_order": "none"}, "run_times": {"this_property": ["Our DFT code, r²SCAN single point with Bader charges (29 atoms, 6×6×6 k-mesh): 29 s on 16 vCPUs (Intel Xeon)."]}}